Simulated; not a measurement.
{"series": "Adsorption of the disubstituted silanes, SiH2X2, on Ge(100)-(2×1), with one H on each dimer atom", "what_changes": "the group X", "about": "These values are gathered from the members' own records, and the series may have further members that aren't given here. A pair of members is compared in the methods that have both. The methods disagree on it if two put it in opposite orders, each by more than any stated margin, and it's otherwise too close to tell if one is within that margin. Signs are counted likewise. A percentage is null where the mean size is within the margin. Agreement between methods doesn't show that they're right.", "quantities": [{"quantity": "adsorption energy, in eV", "methods_and_checks": ["Plane-wave PAW DFT, with one adsorbate in a periodic slab's cell. A learned potential proposed the poses, r²SCAN+rVV10 relaxed the best, and the other functionals took its lowest structure, which they relaxed again on metals and left as it was elsewhere, so another form may be lower in them. Each value is for the lowest structure found in which the adsorbate stays whole, counted from the clean slab and the free adsorbate, and is negative for binding. A member that reacted in every start, or in effect in its lowest structure, is missing. Reactions weren't searched for and no barrier was calculated, so a member with no remark on a lower product may be only metastable too. Members can also differ in their cell, as each one's coverage shows, and unlike surfaces in their slab's thickness and in how fully they're ended."], "members": [{"member": "SiH2Cl2", "note": "0.8 per nm²; no bond to the surface; its class is unchecked against measurements", "r²SCAN+rVV10": -0.31, "rev-vdW-DF2": -0.26, "RPBE-D3": -0.27, "HSE06-D3": -0.44, "ωB97M-V": -0.41}, {"member": "SiH2I2", "note": "0.8 per nm²; no bond to the surface; its class is unchecked against measurements", "r²SCAN+rVV10": -0.41, "rev-vdW-DF2": -0.37, "RPBE-D3": -0.44, "HSE06-D3": -0.69, "ωB97M-V": -0.55}, {"member": "SiH2(NEt2)2", "note": "0.4 per nm²; no bond to the surface; its class is unchecked against measurements", "r²SCAN+rVV10": -0.61, "rev-vdW-DF2": -0.56, "RPBE-D3": -0.54, "HSE06-D3": -0.8, "ωB97M-V": -0.77}, {"member": "SiH2(NHtBu)2", "note": "0.4 per nm²; no bond to the surface; its class is unchecked against measurements", "r²SCAN+rVV10": -0.54, "rev-vdW-DF2": -0.49, "RPBE-D3": -0.48, "HSE06-D3": -0.71, "ωB97M-V": -0.67}], "agreement": {"margin": 0.05, "all methods": {"on_each_member's_sign": {"agree": 4, "disagree": 0}, "on_each_pair's_order": {"agree": 5, "disagree": 0, "too_close_to_tell": 1}}, "rev-vdW-DF2 against r²SCAN+rVV10": {"on_each_member's_sign": {"agree": 4, "disagree": 0}, "on_each_pair's_order": {"agree": 6, "disagree": 0}, "mean_difference": 0.0475, "mean_absolute_difference_as_percent_of_the_mean_size": 10.2, "mean_absolute_difference_in_changes_between_members_as_percent_of_their_mean_size": 2.9}, "RPBE-D3 against r²SCAN+rVV10": {"on_each_member's_sign": {"agree": 4, "disagree": 0}, "on_each_pair's_order": {"agree": 5, "disagree": 0, "too_close_to_tell": 1}, "mean_difference": 0.035, "mean_absolute_difference_as_percent_of_the_mean_size": 10.7, "mean_absolute_difference_in_changes_between_members_as_percent_of_their_mean_size": 31.1}, "HSE06-D3 against r²SCAN+rVV10": {"on_each_member's_sign": {"agree": 4, "disagree": 0}, "on_each_pair's_order": {"agree": 5, "disagree": 0, "too_close_to_tell": 1}, "mean_difference": -0.193, "mean_absolute_difference_as_percent_of_the_mean_size": 41.2, "mean_absolute_difference_in_changes_between_members_as_percent_of_their_mean_size": 45.6}, "ωB97M-V against r²SCAN+rVV10": {"on_each_member's_sign": {"agree": 4, "disagree": 0}, "on_each_pair's_order": {"agree": 6, "disagree": 0}, "mean_difference": -0.133, "mean_absolute_difference_as_percent_of_the_mean_size": 28.3, "mean_absolute_difference_in_changes_between_members_as_percent_of_their_mean_size": 18.4}}}]}